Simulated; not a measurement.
{"formula": "RhIn5", "space_group": "I4/mcm", "property": "Bader charges", "method": {"name": "r²SCAN, with Bader's analysis of the density", "program": "our DFT code", "known_error": "In our tests on over 100 crystals, our DFT code's and VASP's mean charges of an element differed by 0.01 e in the median, and by about 0.3 e at most, in perchlorates, where our DFT code's match a calculation with all the electrons."}, "notes": ["Sites are numbered by element in the order of the structure's list, and are given only where an element's atoms differ by 0.05 e or more.", "A Bader charge is not an oxidation state: in a salt it's usually smaller, and in an alloy it also counts how the atoms share the space.", "Our own script averages the atoms' charges, and gives any maximum of the density on a bond between two like atoms of a non-metal or metalloid to those atoms.", "Electrons between the atoms, as in an electride, count as an atom's unless the density has a maximum there."], "caution": "The crystal's structure or ground state is in some doubt; see the notes after the results.", "structure": {"cell": {"a": 7.085, "c": 10.769}, "sites": [["Rh", "4a", 0, 0, 0.25], ["In", "4c", 0, 0, 0], ["In", "16l", 0.153, 0.653, 0.1437]], "relaxed_in": "r²SCAN", "starting_structure": "a guess, made by putting other elements into another crystal's structure, and relaxing or resizing it with learned potentials"}, "values": {"mean_charges_e": {"Rh": -0.91, "In": 0.18}, "charges_of_unlike_sites_e": {"In1": 0.26, "In2": 0.16}, "mean_basin_volumes_Å3": {"Rh": 20.7, "In": 22.9}}, "ground_state": {"method": "r²SCAN", "program": "our DFT code", "energy_above_hull_meV_per_atom": 13, "magnetic_order": "none"}, "notes_on_the_results": {"notes": ["The remaining notes are on the crystal's structure and ground state.", "Learned potentials relaxed some other structures of this formula and put them higher, and DFT didn't calculate them, so one may still be lower."]}, "run_times": {"this_property": ["Our DFT code, r²SCAN single point with Bader charges (12 atoms, 7×7×7 k-mesh): 23 s on 4 vCPUs (Intel Xeon)."]}}